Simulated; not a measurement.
{"subject": "Diffusion of C along the coincidence interface of Rh(111) with Si-terminated 3C-SiC(111)", "series": ["Solutes and the host's own atoms diffusing along the coincidence interface of Rh(111) with Si-terminated 3C-SiC(111), in which the moving element changes", "Diffusion of C along interfaces of Rh (fcc), in which the liner or cap changes"], "method": "Plane-wave PAW r²SCAN, at a cutoff of 450 eV, with no spin–orbit coupling, zero-point energy, tunnelling or entropy. The periodic cell has 156 sites and one defect, 9.3 Å from its images. Its size is fixed, as are the atoms at its second interface, 15.2 Å away through the Rh and 10.2 Å on the other side. The perfect crystal's cell has 108 sites, and meshes that are about as dense. A learned potential proposed the defect's forms and the hops between them, some of several atoms at once, from 4.5 Å into the Rh, where heights are negative, to 1.0 Å beyond the interface. The guest wasn't tried on the sites of the SiC or inside that, where it may lie lower. An optimiser of ours then relaxed on r²SCAN's forces the forms that might be lowest, and the forms and saddles of the lowest routes, aiming at 0.03 eV/Å, on 6 k-points and with a Gaussian smearing of 0.25 eV. Those runs had no spin. Hops in which atoms pass from site to site in a ring round the cell were left out. Each relaxed hop was traced from end to end, in steps that move no atom by more than about 1 Å, so a short one may have no points but its ends and its top. No frequencies were calculated. Each energy is a single point on 33 k-points, with a search for lower electronic states, extrapolated from a smearing of 0.15 eV. There the program solves a few k-points and interpolates to the rest, and the search's trials take a coarser mesh. The other methods are such single points on r²SCAN's deciding structures, on 33 k-points, scaled to their own volume of Rh: PBEsol (390 eV, lengths × 0.9943) and RPBE (390 eV, lengths × 1.0142). Lengths, charges and moments are r²SCAN's. A route is a chain of hops that carries C on without end, at least partly along the named direction, and its migration barrier is its highest point over that defect's lowest form. Each activation energy counts from the lowest state in its own cell, so where the interface binds the mover it can have a higher one than the crystal and still carry more. An activation energy adds the cost of forming that defect from the lowest state of C in the same cell, with the host's atoms taken from or given to the perfect crystal. C was made to travel only as an interstitial.", "known_errors": "In random cases without a gap, a second search, twice as hard and on another potential, changed the easiest direction's value by 0.03 eV on average (2% of the mean value), and by over 0.1 eV in 4 of 32, and the other direction's by 0.02 eV on average (1% of the mean value), and by over 0.1 eV in 3 of 32. In tests, mostly of metals' grain boundaries, a new search in a cell of about twice the area changed the easiest direction's value by 0.15 eV on average (8% of the mean value), and by over 0.1 eV in 7 of 12, and the other direction's by 0.13 eV on average (6% of the mean value), and by over 0.1 eV in 3 of 11. One ordered boundary or interface at 0 K isn't a real one, which is more disordered and has many routes.", "lab_check": "This sort missed its lab check, of activation energies along wires' interfaces. Differences between liners or caps were off by 0.39 eV, or 128% of their measured size. Real liners and caps are often amorphous, and ours are crystals.", "clean_interface": {"method": "r²SCAN", "surface_cells_of_wire_and_partner": [4, 3], "angle_between_their_shortest_lattice_vectors_deg": 30.0, "wire_strain_percent": 0, "partner_principal_strains_percent": [0.7, 0.7], "wire_thickness_A": 15.2, "partner_thickness_A": 10.2, "wire_atoms_in_a_full_layer": 12, "wire_atoms_added_at_the_interface": 0, "wires_outer_layers": [{"atoms": 12, "spacing_from_the_partners_first_layer_A": 2.18}], "pairs_across_the_interface": {"Rh-C": {"shortest_A": 2.6, "within_2.62_A": {"pairs_per_nm2": 4.0, "mean_A": 2.6}}, "Rh-Si": {"shortest_A": 2.37, "within_3.04_A": {"pairs_per_nm2": 24.0, "mean_A": 2.56}}}, "work_of_separation_J_m2": 4.39, "work_of_parting_one_layer_within_the_wire_J_m2": 3.78, "found_by": "learned potentials' searches over translations and the number of the wire's atoms, with the lowest forms relaxed in r²SCAN. The orientation and termination were chosen, and the interface was kept sharp."}, "in_the_perfect_crystal": [{"defect": "C on a site", "searched": {"PET-MAD": {"starts": 5, "forms": 1}, "r²SCAN": {"forms": 1}}, "forms": [{"form": "A", "C": {"neighbours_A": {"Rh": [1.96, 1.96, 1.96, 1.96, 2.0]}, "next_atom_beyond_those_A": 3.29, "Voronoi_volume_A3": 10.8, "from_the_nearest_Rh_site_A": 1.86, "Bader_charge_e": -0.52}, "over_the_lowest_form_eV": {"r²SCAN": 0.0}}], "lowest_form_over_the_lowest_state_of_C_here_eV": {"r²SCAN": 1.31, "PBEsol": 1.56, "RPBE": 1.27}}, {"defect": "C as an interstitial", "searched": {"PET-MAD": {"starts": 23, "forms": 2, "paths": 8}, "r²SCAN": {"forms": 2, "paths": 1}}, "forms": [{"form": "A", "C": {"neighbours_A": {"Rh": [2.0, 2.0, 2.0, 2.0, 2.0, 2.0]}, "next_atom_beyond_those_A": 3.34, "Voronoi_volume_A3": 8.0, "Bader_charge_e": -0.59}, "over_the_lowest_form_eV": {"r²SCAN": 0.0}}, {"form": "B", "C": {"neighbours_A": {"Rh": [1.86, 1.86, 1.86, 1.86]}, "next_atom_beyond_those_A": 3.18, "Voronoi_volume_A3": 9.7, "Bader_charge_e": -0.39}, "over_the_lowest_form_eV": {"r²SCAN": 1.24}}], "lowest_form_over_the_lowest_state_of_C_here_eV": {"r²SCAN": 0.0, "PBEsol": 0.0, "RPBE": 0.0}, "main_hops": [{"hop": 1, "between_forms": ["A", "B"], "atoms_that_move_A": [["C", 1.64]], "C_at_the_top": {"neighbours_A": {"Rh": [1.82, 1.82, 1.82]}, "next_atom_beyond_those_A": 2.25, "Voronoi_volume_A3": 9.2, "Bader_charge_e": -0.42}, "top_over_its_two_ends_eV": {"r²SCAN": [1.61, 0.37]}, "top_over_the_lowest_form_eV": {"r²SCAN": 1.61}}], "lowest_route_in_any_direction": {"hops_in_a_repeat": 2, "repeat_A": 2.69, "highest_hop": 1, "migration_barrier_eV": {"r²SCAN": 1.61, "PBEsol": 1.82, "RPBE": 1.54}}}], "at_the_interface": [{"defect": "C on a site", "searched": {"PET-MAD": {"starts": 20, "forms": 6}, "r²SCAN": {"forms": 3}}, "forms": [{"form": "A", "C": {"height_A": -2.18, "neighbours_A": {"Rh": [1.93, 1.96, 1.97, 1.99, 2.01]}, "next_atom_beyond_those_A": 3.28, "Voronoi_volume_A3": 11.0, "from_the_nearest_Rh_site_A": 1.86, "Bader_charge_e": -0.52}, "over_the_lowest_form_eV": {"r²SCAN": 0.0}}], "lowest_form_over_the_lowest_state_of_C_here_eV": {"r²SCAN": 1.19, "PBEsol": 1.47, "RPBE": 1.15}}, {"defect": "C as an interstitial", "searched": {"PET-MAD": {"starts": 80, "forms": 18, "paths": 138}, "r²SCAN": {"forms": 4, "paths": 2, "further_tops_looked_at": 6}}, "forms": [{"form": "A", "C": {"height_A": -2.17, "neighbours_A": {"Rh": [1.99, 1.99, 1.99, 2.01, 2.01, 2.01]}, "next_atom_beyond_those_A": 3.35, "Voronoi_volume_A3": 8.0, "Bader_charge_e": -0.59}, "over_the_lowest_form_eV": {"r²SCAN": 0.0}}, {"form": "B", "C": {"height_A": -2.16, "neighbours_A": {"Rh": [1.98, 1.98, 1.99, 2.02, 2.02, 2.07]}, "next_atom_beyond_those_A": 3.26, "Voronoi_volume_A3": 8.2, "Bader_charge_e": -0.6}, "over_the_lowest_form_eV": {"r²SCAN": 0.06}}, {"form": "C", "C": {"height_A": -1.76, "neighbours_A": {"Rh": [1.83, 1.88, 1.88, 1.88]}, "next_atom_beyond_those_A": 3.11, "Voronoi_volume_A3": 9.8, "Bader_charge_e": -0.39}, "over_the_lowest_form_eV": {"r²SCAN": 0.97}}], "lowest_form_over_the_lowest_state_of_C_here_eV": {"r²SCAN": 0.0, "PBEsol": 0.0, "RPBE": 0.0}, "main_hops": [{"hop": 1, "between_forms": ["B", "B"], "atoms_that_move_A": [["C", 2.59]], "C_at_the_top": {"height_A": -2.19, "neighbours_A": {"Rh": [1.84, 1.88, 1.89]}, "next_atom_beyond_those_A": 2.37, "Voronoi_volume_A3": 9.5, "Bader_charge_e": -0.48}, "top_over_its_two_ends_eV": {"r²SCAN": [0.53, 0.53]}, "top_over_the_lowest_form_eV": {"r²SCAN": 0.59}}, {"hop": 2, "between_forms": ["B", "C"], "atoms_that_move_A": [["C", 1.65]], "C_at_the_top": {"height_A": -1.91, "neighbours_A": {"Rh": [1.83, 1.84, 1.85]}, "next_atom_beyond_those_A": 2.32, "Voronoi_volume_A3": 9.3, "Bader_charge_e": -0.45}, "top_over_its_two_ends_eV": {"r²SCAN": [1.32, 0.41]}, "top_over_the_lowest_form_eV": {"r²SCAN": 1.38}}], "lowest_route_along_[-101]": {"hops_in_a_repeat": 3, "repeat_A": {"[-101]": 2.69, "[1-21]": 4.66}, "highest_hop": 2, "migration_barrier_eV": {"r²SCAN": 1.38, "PBEsol": 1.59, "RPBE": 1.31}}, "lowest_route_along_[1-21]": {"hops_in_a_repeat": 3, "repeat_A": {"[-101]": 2.69, "[1-21]": 4.66}, "highest_hop": 2, "migration_barrier_eV": {"r²SCAN": 1.38, "PBEsol": 1.59, "RPBE": 1.31}}}], "result": {"in the perfect crystal": {"carried_in_r²SCAN_by": "C as an interstitial", "activation_energy_eV": {"r²SCAN": 1.61, "PBEsol": 1.82, "RPBE": 1.54}}, "along [-101]": {"carried_in_r²SCAN_by": "C as an interstitial", "activation_energy_eV": {"r²SCAN": 1.38, "PBEsol": 1.59, "RPBE": 1.31}}, "along [1-21]": {"carried_in_r²SCAN_by": "C as an interstitial", "activation_energy_eV": {"r²SCAN": 1.38, "PBEsol": 1.59, "RPBE": 1.31}}, "segregation_energy_eV_negative_if_bound": {"r²SCAN": -0.39, "PBEsol": -0.36, "RPBE": -0.37}, "easiest_top_over_the_lowest_state_in_the_perfect_crystal_eV": {"r²SCAN": 0.99, "PBEsol": 1.23, "RPBE": 0.95}, "easiest_direction_less_the_perfect_crystal_eV": {"r²SCAN": -0.23, "PBEsol": -0.23, "RPBE": -0.23}, "agreement": "The methods agree on the sign. In r²SCAN, PBEsol and RPBE the activation energy is lower along the interface. They span 0.00 eV, or 0% of the largest.", "with_the_segregation_energy_counted": {"about": "That difference plus the segregation energy is the change in the activation energy of the flux of C, while it's dilute and in equilibrium with the perfect crystal. A strongly bound one soon fills its sites, and then gains less.", "easiest_direction_less_the_perfect_crystal_eV": {"r²SCAN": -0.63, "PBEsol": -0.58, "RPBE": -0.6}, "agreement": "The methods agree on the sign. In r²SCAN, PBEsol and RPBE that flux has a lower activation energy along the interface. They span 0.05 eV, or 8% of the largest."}, "log10_rates": {"about": "The common logarithm of (kT/h) exp(−E/kT), per second, with that activation energy as E. The prefactor is assumed, and entropies and correlation are left out, so it may be off by a few powers of ten.", "at_100_C": {"easiest direction": {"r²SCAN": -5.7, "PBEsol": -8.6, "RPBE": -4.8, "spread": 3.8}, "perfect crystal": {"r²SCAN": -8.9, "PBEsol": -11.7, "RPBE": -7.9, "spread": 3.8}}, "at_400_C": {"easiest direction": {"r²SCAN": 2.8, "PBEsol": 1.2, "RPBE": 3.3, "spread": 2.1}, "perfect crystal": {"r²SCAN": 1.1, "PBEsol": -0.5, "RPBE": 1.6, "spread": 2.1}}}}, "structures": {"of": "C as an interstitial, at the interface, relaxed in r²SCAN", "cell_A": [[8.0618, 4.6545, 0.0], [-8.0618, 4.6545, 0.0], [0.0, 0.0, 25.4217]], "interface_at_z_A": 12.71, "symbols": "Rh Rh Rh Rh Si Si Si C C C Rh Rh Rh Rh Si Si Si C C C Rh Rh Rh Rh Si Si Si C C C Rh Rh Rh Rh Rh Rh Rh Rh Rh Rh Rh Rh Rh Rh Rh Rh Rh Rh Rh Rh Rh Rh Rh Rh Si Si Si C C C Si Si Si C C C Si Si Si C C C Rh Rh Rh Rh Rh Rh Rh Rh Rh Rh Rh Rh Rh Rh Rh Rh Rh Rh Rh Rh Rh Rh Rh Rh Si Si Si C C C Si Si Si C C C Si Si Si C C C Rh Rh Rh Rh Rh Rh Rh Rh Rh Rh Rh Rh Rh Rh Rh Rh Rh Rh Rh Rh Rh Rh Rh Rh Si Si Si C C C Si Si Si C C C Si Si Si C C C C", "lowest_form_A": [[0.89, 4.65, 23.93], [2.23, 2.31, 23.86], [-0.44, 2.33, 23.86], [0.88, 0.01, 23.86], [2.69, 1.55, 21.38], [2.68, 4.65, 21.38], [-0.0, 3.11, 21.38], [3.58, 3.1, 22.02], [0.89, 1.55, 22.0], [0.89, 4.65, 21.87], [-1.8, 9.31, 23.93], [-0.46, 6.97, 23.86], [-3.12, 6.98, 23.86], [-1.8, 4.66, 23.86], [-0.0, 6.2, 21.38], [-0.01, 9.3, 21.38], [-2.69, 7.76, 21.38], [0.89, 7.76, 22.02], [-1.8, 6.2, 22.0], [-1.8, 9.31, 21.87], [3.58, 9.31, 23.93], [4.92, 6.97, 23.86], [2.25, 6.98, 23.86], [3.57, 4.66, 23.86], [5.37, 6.2, 21.38], [5.37, 9.3, 21.38], [2.68, 7.76, 21.38], [6.27, 7.76, 22.02], [3.58, 6.2, 22.0], [3.58, 9.31, 21.87], [2.25, 3.88, 0.65], [3.57, 1.56, 0.65], [0.89, 1.55, 0.59], [-0.46, 3.87, 0.65], [3.58, 3.1, 2.85], [4.92, 0.78, 2.82], [2.23, 0.78, 2.82], [0.89, 3.1, 2.82], [-0.45, 2.33, 5.01], [-1.8, 4.66, 5.02], [0.89, 4.66, 5.02], [2.24, 2.33, 5.01], [0.89, 1.56, 7.18], [-0.46, 3.89, 7.2], [2.24, 3.88, 7.2], [3.59, 1.56, 7.2], [2.31, 0.75, 9.38], [0.88, 3.19, 9.37], [3.61, 3.13, 9.35], [4.92, 0.77, 9.42], [0.89, 4.7, 11.8], [2.3, 2.37, 11.69], [-0.52, 2.37, 11.69], [-1.8, 4.66, 11.57], [2.65, 1.59, 13.85], [-2.63, 4.65, 13.8], [-0.02, 3.06, 13.86], [3.58, 3.1, 14.52], [0.89, 1.55, 14.54], [0.9, 4.66, 14.37], [0.89, 4.66, 16.33], [3.58, 3.1, 16.38], [0.89, 1.55, 16.4], [4.47, 1.54, 16.97], [-0.89, 4.66, 16.97], [1.78, 3.12, 16.98], [1.78, 3.11, 18.87], [4.47, 1.54, 18.86], [-0.89, 4.65, 18.86], [-2.68, 4.65, 19.48], [-0.01, 3.09, 19.48], [2.68, 1.56, 19.48], [-0.44, 8.53, 0.65], [0.89, 6.22, 0.65], [-1.8, 6.21, 0.59], [-3.15, 8.52, 0.65], [0.89, 7.76, 2.85], [2.24, 5.43, 2.82], [-0.45, 5.43, 2.82], [-1.8, 7.76, 2.82], [-3.14, 6.98, 5.02], [-4.48, 9.32, 5.02], [-1.8, 9.31, 5.02], [-0.45, 6.98, 5.02], [-1.8, 6.21, 7.22], [-3.13, 8.55, 7.2], [-0.45, 8.53, 7.2], [0.9, 6.2, 7.2], [-0.44, 5.44, 9.42], [-1.8, 7.77, 9.42], [0.89, 7.73, 9.35], [2.24, 5.42, 9.42], [-1.83, 9.29, 11.81], [-0.45, 6.98, 11.57], [-3.13, 7.0, 11.57], [-4.5, 9.32, 11.58], [-0.03, 6.26, 13.8], [-5.32, 9.3, 13.8], [-2.72, 7.71, 13.8], [0.89, 7.75, 14.52], [-1.8, 6.2, 14.5], [-1.8, 9.31, 14.36], [-1.8, 9.31, 16.33], [0.89, 7.75, 16.38], [-1.8, 6.2, 16.37], [1.78, 6.19, 16.97], [-3.58, 9.31, 16.97], [-0.91, 7.77, 16.97], [-0.9, 7.76, 18.86], [1.78, 6.2, 18.87], [-3.58, 9.31, 18.87], [-5.36, 9.31, 19.48], [-2.7, 7.74, 19.48], [-0.01, 6.22, 19.48], [4.94, 8.53, 0.65], [6.26, 6.22, 0.65], [3.58, 6.21, 0.59], [2.22, 8.52, 0.65], [6.26, 7.76, 2.85], [7.61, 5.43, 2.82], [4.92, 5.43, 2.82], [3.58, 7.76, 2.82], [2.24, 6.98, 5.02], [0.89, 9.31, 5.01], [3.58, 9.31, 5.02], [4.92, 6.98, 5.02], [3.58, 6.21, 7.22], [2.23, 8.54, 7.2], [4.91, 8.54, 7.2], [6.27, 6.22, 7.2], [4.93, 5.44, 9.42], [3.57, 7.77, 9.42], [6.23, 7.78, 9.35], [7.54, 5.39, 9.38], [3.62, 9.29, 11.82], [4.93, 6.97, 11.58], [2.25, 7.0, 11.58], [0.89, 9.24, 11.69], [5.34, 6.26, 13.8], [0.04, 9.32, 13.86], [2.65, 7.71, 13.8], [6.26, 7.76, 14.52], [3.58, 6.2, 14.5], [3.58, 9.3, 14.36], [3.58, 9.3, 16.33], [6.26, 7.76, 16.38], [3.58, 6.2, 16.37], [7.15, 6.19, 16.98], [1.8, 9.3, 16.98], [4.47, 7.76, 16.97], [4.47, 7.76, 18.87], [7.16, 6.2, 18.87], [1.8, 9.31, 18.87], [0.01, 9.31, 19.48], [2.68, 7.74, 19.48], [5.36, 6.22, 19.48], [0.89, 1.56, 10.54]], "top_of_the_easiest_route_A": [[0.89, 4.65, 23.93], [2.23, 2.31, 23.86], [-0.44, 2.33, 23.86], [0.88, 0.01, 23.86], [2.69, 1.55, 21.38], [2.68, 4.65, 21.38], [-0.0, 3.11, 21.38], [3.58, 3.1, 22.02], [0.89, 1.55, 22.0], [0.89, 4.65, 21.87], [-1.8, 9.31, 23.93], [-0.46, 6.97, 23.86], [-3.12, 6.98, 23.86], [-1.8, 4.66, 23.86], [0.0, 6.2, 21.38], [-0.01, 9.3, 21.38], [-2.69, 7.76, 21.38], [0.89, 7.76, 22.02], [-1.8, 6.2, 22.0], [-1.8, 9.31, 21.87], [3.58, 9.31, 23.93], [4.92, 6.97, 23.86], [2.25, 6.98, 23.86], [3.57, 4.66, 23.86], [5.37, 6.2, 21.38], [5.37, 9.3, 21.38], [2.68, 7.76, 21.38], [6.27, 7.76, 22.02], [3.58, 6.2, 22.0], [3.58, 9.31, 21.87], [2.25, 3.88, 0.65], [3.58, 1.57, 0.65], [0.9, 1.55, 0.59], [-0.46, 3.87, 0.65], [3.59, 3.11, 2.84], [4.93, 0.78, 2.81], [2.24, 0.78, 2.81], [0.9, 3.1, 2.81], [-0.44, 2.33, 5.01], [-1.78, 4.66, 5.01], [0.9, 4.64, 4.98], [2.25, 2.33, 5.01], [0.91, 1.56, 7.22], [-0.44, 3.89, 7.19], [2.25, 3.87, 7.19], [3.61, 1.55, 7.2], [2.27, 0.79, 9.41], [0.92, 3.13, 9.38], [3.61, 3.11, 9.36], [4.95, 0.79, 9.42], [0.96, 4.71, 11.66], [2.33, 2.42, 11.59], [-0.4, 2.46, 11.56], [-1.74, 4.72, 11.59], [2.64, 1.59, 13.81], [-2.64, 4.65, 13.8], [-0.04, 3.06, 13.81], [3.56, 3.1, 14.51], [0.87, 1.55, 14.52], [0.88, 4.65, 14.37], [0.88, 4.65, 16.32], [3.57, 3.1, 16.38], [0.88, 1.55, 16.39], [4.46, 1.54, 16.98], [-0.9, 4.65, 16.98], [1.77, 3.11, 16.98], [1.78, 3.11, 18.87], [4.47, 1.54, 18.87], [-0.9, 4.65, 18.87], [-2.68, 4.65, 19.48], [-0.02, 3.09, 19.48], [2.67, 1.56, 19.48], [-0.43, 8.53, 0.65], [0.89, 6.22, 0.65], [-1.79, 6.21, 0.59], [-3.15, 8.52, 0.65], [0.9, 7.76, 2.83], [2.25, 5.43, 2.8], [-0.45, 5.43, 2.8], [-1.79, 7.76, 2.8], [-3.13, 6.99, 5.01], [-4.47, 9.32, 5.01], [-1.8, 9.32, 4.99], [-0.44, 6.99, 4.99], [-1.78, 6.22, 7.22], [-3.13, 8.56, 7.19], [-0.47, 8.57, 7.13], [0.93, 6.17, 7.12], [-0.41, 5.43, 9.38], [-1.79, 7.8, 9.38], [0.86, 7.73, 9.16], [2.26, 5.42, 9.38], [-1.74, 9.36, 11.67], [-0.35, 7.04, 11.59], [-3.05, 7.06, 11.58], [-4.41, 9.32, 11.59], [-0.04, 6.25, 13.8], [-5.34, 9.3, 13.8], [-2.73, 7.71, 13.82], [0.87, 7.74, 14.57], [-1.8, 6.2, 14.51], [-1.84, 9.3, 14.41], [-1.82, 9.3, 16.35], [0.88, 7.74, 16.42], [-1.8, 6.2, 16.37], [1.78, 6.18, 16.99], [-3.59, 9.3, 16.99], [-0.92, 7.76, 16.99], [-0.91, 7.76, 18.88], [1.78, 6.19, 18.88], [-3.59, 9.3, 18.88], [-5.37, 9.3, 19.48], [-2.7, 7.74, 19.49], [-0.02, 6.22, 19.48], [4.94, 8.53, 0.65], [6.26, 6.22, 0.65], [3.58, 6.21, 0.59], [2.23, 8.52, 0.65], [6.28, 7.76, 2.84], [7.62, 5.44, 2.8], [4.93, 5.44, 2.81], [3.59, 7.76, 2.81], [2.25, 6.98, 4.99], [0.91, 9.32, 4.99], [3.6, 9.32, 5.0], [4.94, 6.99, 5.01], [3.6, 6.22, 7.22], [2.26, 8.55, 7.15], [4.93, 8.55, 7.19], [6.28, 6.22, 7.2], [4.96, 5.46, 9.4], [3.62, 7.78, 9.39], [6.29, 7.8, 9.36], [7.62, 5.45, 9.39], [3.67, 9.37, 11.78], [5.03, 7.01, 11.58], [2.43, 6.94, 11.8], [0.92, 9.59, 11.86], [5.33, 6.25, 13.81], [-0.01, 9.27, 13.94], [2.65, 7.74, 13.94], [6.25, 7.75, 14.51], [3.57, 6.2, 14.53], [3.58, 9.32, 14.4], [3.58, 9.32, 16.35], [6.26, 7.75, 16.37], [3.57, 6.2, 16.39], [7.15, 6.19, 16.98], [1.79, 9.31, 16.99], [4.46, 7.76, 16.98], [4.47, 7.76, 18.87], [7.15, 6.2, 18.87], [1.79, 9.31, 18.87], [0.0, 9.3, 19.48], [2.67, 7.74, 19.48], [5.36, 6.22, 19.48], [1.5, -1.11, 10.8]]}, "run_times": ["search for forms and paths on the learned potential PET-MAD, 13 runs (108 to 157 atoms): 2 to 357 s each on 8 vCPUs (AMD EPYC, Intel Xeon).", "search for forms and paths on the learned potential PET-MAD (157 atoms): 1,685 s on 16 vCPUs (Intel Xeon).", "r²SCAN relaxations of forms, paths and saddles in the DFT code, 13 runs (108 to 157 atoms): 269 to 4,073 s each on 8 vCPUs (AMD EPYC, Intel Xeon).", "r²SCAN single point, with a search for lower electronic states, in the DFT code, 6 runs (156 to 157 atoms): 49 to 62 s each on one H100.", "PBEsol stresses of the perfect crystal, for its lattice, in the DFT code (1 atoms): 6 s on 16 vCPUs (AMD EPYC).", "PBEsol single point, with a search for lower electronic states, in the DFT code, 3 runs (156 to 157 atoms): 26 to 37 s each on one H100.", "RPBE stresses of the perfect crystal, for its lattice, in the DFT code (1 atoms): 5 s on 16 vCPUs (AMD EPYC).", "RPBE single point, with a search for lower electronic states, in the DFT code, 3 runs (156 to 157 atoms): 26 to 28 s each on one H100.", "r²SCAN single point, with a search for lower electronic states, in the DFT code, 2 runs (108 to 156 atoms): 39 to 46 s each on one H200.", "PBEsol single point, with a search for lower electronic states, in the DFT code, 2 runs (108 to 156 atoms): 25 to 31 s each on one H200.", "RPBE single point, with a search for lower electronic states, in the DFT code, 2 runs (108 to 156 atoms): 25 to 37 s each on one H200.", "r²SCAN single point, with a search for lower electronic states, in the DFT code, 4 runs (108 to 109 atoms): 342 to 767 s each on 16 vCPUs (AMD EPYC, Intel Xeon, Intel Xeon Platinum 8375C).", "PBEsol single point, with a search for lower electronic states, in the DFT code, 3 runs (108 to 109 atoms): 207 to 558 s each on 16 vCPUs (AMD EPYC 9755, Intel Xeon, Intel Xeon 6975P-C).", "RPBE single point, with a search for lower electronic states, in the DFT code, 3 runs (108 to 109 atoms): 138 to 260 s each on 16 vCPUs (AMD EPYC, AMD EPYC 9R45)."]}